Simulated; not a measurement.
{"series": "Adsorption of EtOH on fluorinated crystalline oxides", "what_changes": "the oxide", "about": "These values are gathered from the members' own records, and the series may have further members that aren't given here. A pair of members is compared in the methods that have both. The methods disagree on it if two put it in opposite orders, each by more than any stated margin, and it's otherwise too close to tell if one is within that margin. Signs are counted likewise. A percentage is null where the mean size is within the margin. Agreement between methods doesn't show that they're right.", "quantities": [{"quantity": "adsorption energy, in eV", "methods_and_checks": ["Plane-wave PAW DFT, with one adsorbate in a periodic slab's cell. A learned potential proposed the poses, r²SCAN+rVV10 relaxed the best, and the other functionals took its lowest structure, which they relaxed again on metals and left as it was elsewhere, so another form may be lower in them. Each value is for the lowest structure found in which the adsorbate stays whole, counted from the clean slab and the free adsorbate, and is negative for binding. A member that reacted in every start, or in effect in its lowest structure, is missing. Reactions weren't searched for and no barrier was calculated, so a member with no remark on a lower product may be only metastable too. Members can also differ in their cell, as each one's coverage shows, and unlike surfaces in their slab's thickness and in how fully they're ended."], "members": [{"member": "fluorinated MgO(111), with 13.1 bridging F per nm²", "note": "1.1 per nm²; no bond to the surface; its class is unchecked against measurements", "r²SCAN+rVV10": -0.26, "rev-vdW-DF2": -0.2, "RPBE-D3": -0.27, "HSE06-D3": -0.31, "ωB97M-V": -0.26}, {"member": "fluorinated α-Al₂O₃(0001), with 15.3 bridging F per nm²", "note": "0.7 per nm²; no bond to the surface; its class is unchecked against measurements", "r²SCAN+rVV10": -0.29, "rev-vdW-DF2": -0.23, "RPBE-D3": -0.25, "HSE06-D3": -0.29, "ωB97M-V": -0.29}, {"member": "α-cristobalite SiO₂(101) with 4.9 F per nm²", "note": "0.6 per nm²; hydrogen-bonded; its class is unchecked against measurements", "r²SCAN+rVV10": -0.49, "rev-vdW-DF2": -0.4, "RPBE-D3": -0.37, "HSE06-D3": -0.43, "ωB97M-V": -0.5}, {"member": "fluorinated anatase TiO₂(101), with 5.2 terminal F and 5.2 bridging F per nm²", "note": "0.9 per nm²; O bonded to the surface's Ti at 2.16 Å, hydrogen-bonded; its class is unchecked against measurements", "r²SCAN+rVV10": -0.7, "rev-vdW-DF2": -0.54, "RPBE-D3": -0.42, "HSE06-D3": -0.55, "ωB97M-V": -0.63}, {"member": "fluorinated wurtzite ZnO(10-10), with 11.9 F per nm²", "note": "0.7 per nm²; O bonded to the surface's Zn at 2.01 Å, hydrogen-bonded; counted from a metastable form of the clean slab; its class is unchecked against measurements", "r²SCAN+rVV10": -1.13, "rev-vdW-DF2": -0.93, "RPBE-D3": -0.89, "HSE06-D3": -0.98, "ωB97M-V": -1.03}, {"member": "fluorinated β-Ga₂O₃(010), with 2.9 terminal F and 8.7 bridging F per nm²", "note": "0.7 per nm²; O bonded to the surface's Ga at 1.95 Å, hydrogen-bonded; counted from a metastable form of the clean slab; its class is unchecked against measurements", "r²SCAN+rVV10": -1.95, "rev-vdW-DF2": -1.69, "RPBE-D3": -1.47, "HSE06-D3": -1.81, "ωB97M-V": -1.88}, {"member": "fluorinated rutile GeO₂(110), with 5.6 terminal F and 5.6 bridging F per nm²", "note": "0.9 per nm²; hydrogen-bonded; its class is unchecked against measurements; its own record has a doubt", "r²SCAN+rVV10": -0.51, "rev-vdW-DF2": -0.46, "RPBE-D3": -0.42, "HSE06-D3": -0.44}, {"member": "fluorinated bixbyite Y₂O₃(111), with 3.1 bridging F per nm²", "note": "0.5 per nm²; O bonded to the surface's Y at 2.41 Å, hydrogen-bonded; its class is unchecked against measurements", "r²SCAN+rVV10": -1.26, "rev-vdW-DF2": -1.17, "RPBE-D3": -1.14, "HSE06-D3": -1.35, "ωB97M-V": -1.26}, {"member": "fluorinated monoclinic ZrO₂(-111), with 18.0 F per nm²", "note": "0.8 per nm²; O bonded to the surface's Zr at 2.26 Å, hydrogen-bonded, with 1 Zr–F bond of the slab opened; counted from a metastable form of the clean slab; its class is unchecked against measurements", "r²SCAN+rVV10": -1.39, "rev-vdW-DF2": -1.2, "RPBE-D3": -0.98, "HSE06-D3": -1.41, "ωB97M-V": -1.42}, {"member": "fluorinated bixbyite In₂O₃(111), with 3.4 bridging F per nm²", "note": "0.6 per nm²; O bonded to the surface's In at 2.24 Å, hydrogen-bonded; its class is unchecked against measurements", "r²SCAN+rVV10": -1.43, "rev-vdW-DF2": -1.23, "RPBE-D3": -1.09, "HSE06-D3": -1.39, "ωB97M-V": -1.4}, {"member": "fluorinated rutile SnO₂(110), with 4.7 terminal F and 4.7 bridging F per nm²", "note": "0.8 per nm²; O bonded to the surface's Sn at 2.22 Å, hydrogen-bonded; its class is unchecked against measurements", "r²SCAN+rVV10": -0.96, "rev-vdW-DF2": -0.76, "RPBE-D3": -0.52, "HSE06-D3": -0.82, "ωB97M-V": -0.93}, {"member": "fluorinated monoclinic HfO₂(-111), with 18.3 F per nm²", "note": "0.8 per nm²; O bonded to the surface's Hf at 2.23 Å, hydrogen-bonded, with 1 Hf–F bond of the slab opened; counted from a metastable form of the clean slab; its class is unchecked against measurements", "r²SCAN+rVV10": -1.45, "rev-vdW-DF2": -1.22, "RPBE-D3": -0.97, "HSE06-D3": -1.43, "ωB97M-V": -1.45}], "agreement": {"margin": 0.05, "all methods": {"on_each_member's_sign": {"agree": 12, "disagree": 0}, "on_each_pair's_order": {"agree": 56, "disagree": 2, "too_close_to_tell": 8}}, "rev-vdW-DF2 against r²SCAN+rVV10": {"on_each_member's_sign": {"agree": 12, "disagree": 0}, "on_each_pair's_order": {"agree": 59, "disagree": 0, "too_close_to_tell": 7}, "mean_difference": 0.149, "mean_absolute_difference_as_percent_of_the_mean_size": 15.1, "mean_absolute_difference_in_changes_between_members_as_percent_of_their_mean_size": 13.7}, "RPBE-D3 against r²SCAN+rVV10": {"on_each_member's_sign": {"agree": 12, "disagree": 0}, "on_each_pair's_order": {"agree": 56, "disagree": 2, "too_close_to_tell": 8}, "mean_difference": 0.253, "mean_absolute_difference_as_percent_of_the_mean_size": 25.8, "mean_absolute_difference_in_changes_between_members_as_percent_of_their_mean_size": 33.3}, "HSE06-D3 against r²SCAN+rVV10": {"on_each_member's_sign": {"agree": 12, "disagree": 0}, "on_each_pair's_order": {"agree": 60, "disagree": 0, "too_close_to_tell": 6}, "mean_difference": 0.0508, "mean_absolute_difference_as_percent_of_the_mean_size": 7.9, "mean_absolute_difference_in_changes_between_members_as_percent_of_their_mean_size": 15.4}, "ωB97M-V against r²SCAN+rVV10": {"on_each_member's_sign": {"agree": 11, "disagree": 0}, "on_each_pair's_order": {"agree": 51, "disagree": 0, "too_close_to_tell": 4}, "mean_difference": 0.0236, "mean_absolute_difference_as_percent_of_the_mean_size": 3.0, "mean_absolute_difference_in_changes_between_members_as_percent_of_their_mean_size": 7.2}}}]}